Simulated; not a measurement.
{"formula": "La2Si2O7", "space_group": "P1", "property": "Bader charges", "method": {"name": "r²SCAN, with Bader's analysis of the density", "program": "our DFT code", "known_error": "In our tests on over 100 crystals, our DFT code's and VASP's mean charges of an element differed by 0.01 e in the median, and by about 0.3 e at most, in perchlorates, where our DFT code's match a calculation with all the electrons."}, "notes": ["Sites are numbered by element in the order of the structure's list, and are given only where an element's atoms differ by 0.05 e or more.", "A Bader charge is not an oxidation state: in a salt it's usually smaller, and in an alloy it also counts how the atoms share the space.", "Our own script averages the atoms' charges, and gives any maximum of the density on a bond between two like atoms of a non-metal or metalloid to those atoms.", "The remaining notes are on the crystal's structure and ground state.", "The gap in r²SCAN is typically 20 to 30% too narrow, by our tests."], "caution": "The crystal's structure or ground state is in some doubt; see the notes after the results.", "values": {"mean_charges_e": {"La": 2.26, "Si": 3.3, "O": -1.59}, "charges_of_unlike_sites_e": {"La1": 2.24, "La2": 2.24, "La3": 2.26, "La4": 2.29, "O1": -1.59, "O2": -1.56, "O3": -1.59, "O4": -1.56, "O5": -1.57, "O6": -1.57, "O7": -1.68, "O8": -1.58, "O9": -1.58, "O10": -1.69, "O11": -1.57, "O12": -1.56, "O13": -1.57, "O14": -1.58}, "mean_basin_volumes_Å3": {"La": 18.0, "Si": 2.9, "O": 15.1}}, "structure": {"cell": {"a": 6.768, "b": 6.952, "c": 6.988, "alpha": 63.68, "beta": 88.03, "gamma": 88.82}, "sites": [["La", "1a", 0, 0, 0], ["La", "1a", 0.0624, 0.5271, 0.481], ["La", "1a", 0.3081, 0.003, 0.4921], ["La", "1a", 0.5745, 0.4412, 0.8538], ["Si", "1a", 0.1111, 0.4818, 0.9661], ["Si", "1a", 0.4614, 0.8725, 0.0539], ["Si", "1a", 0.5766, 0.4371, 0.3561], ["Si", "1a", 0.8082, 0.0183, 0.497], ["O", "1a", 0.0267, 0.6077, 0.0987], ["O", "1a", 0.2397, 0.6227, 0.7421], ["O", "1a", 0.2565, 0.2794, 0.0967], ["O", "1a", 0.3138, 0.9631, 0.857], ["O", "1a", 0.3205, 0.8202, 0.2652], ["O", "1a", 0.3667, 0.3552, 0.4779], ["O", "1a", 0.5556, 0.6257, 0.107], ["O", "1a", 0.6385, 0.0407, 0.01], ["O", "1a", 0.6437, 0.8488, 0.6441], ["O", "1a", 0.6755, 0.2317, 0.3233], ["O", "1a", 0.7085, 0.5079, 0.4982], ["O", "1a", 0.9316, 0.3906, 0.874], ["O", "1a", 0.9541, 0.9165, 0.3747], ["O", "1a", 0.9636, 0.1155, 0.6073]], "relaxed_in": "r²SCAN", "starting_structure": "a guess, made by putting other elements into another crystal's structure, and relaxing or resizing it with learned potentials"}, "ground_state": {"method": "r²SCAN", "program": "our DFT code", "energy_above_hull_meV_per_atom": 18, "magnetic_order": "none"}, "notes_on_the_results": {"notes": ["The remaining notes are on the crystal's structure and ground state.", "The crystal lies 18 meV per atom above another structure of this formula, in space group P4_1."]}, "run_times": {"this_property": ["Our DFT code, r²SCAN single point with Bader charges (22 atoms, 150 k-points): 26 s on 16 vCPUs (AMD EPYC)."]}}